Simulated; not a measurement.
{"series": "Ordered monolayers: R = butyl; bare TiC(100); 4.29 molecules per nm²", "what_changes": "the head", "about": "These values are gathered from the members' own records, and the series may have further members that aren't given here. A pair of members is compared in the methods that have both. The methods disagree on it if two put it in opposite orders, each by more than any stated margin, and it's otherwise too close to tell if one is within that margin. Signs are counted likewise. A percentage is null where the mean size is within the margin. Agreement between methods doesn't show that they're right.", "quantities": [{"quantity": "the energy of the equation, per molecule, in eV", "methods_and_checks": ["Plane-wave PAW DFT in VASP 6.6.1, at 0 K with no vibrations. rev-vdW-DF2 relaxed the structures, and r²SCAN+rVV10, optB88-vdW and BEEF-vdW are single points on those. This slab is thin: with four more planes, two layers' changes of work function moved by 0.10 and 0.06 eV (5 and 19%), and the energy moved by at most 0.05 eV (4%). These calculations missed our marks against measured monolayers, as their changes of work function are off by 69 to 87%, mostly too negative, and their energies are unchecked. A second, harder search of 55 random layers found a packing over 0.1 eV lower for 3 of them, by up to 0.3 eV (16%). It moved their changes of work function, which depend strongly on the packing, by about 0.14 eV (12%) on average, and by up to 1.6 eV."], "members": [{"member": "R–COOH → RCOO* + ½ H₂", "rev-vdW-DF2": -1.32, "r²SCAN+rVV10": -1.36, "optB88-vdW": -1.61, "BEEF-vdW": -1.08}, {"member": "R–NH₂ → RNH₂*", "rev-vdW-DF2": -1.09, "r²SCAN+rVV10": -1.17, "optB88-vdW": -1.26, "BEEF-vdW": -0.72}, {"member": "R–PO(OH)₂ → RPO₃H* + ½ H₂", "rev-vdW-DF2": -2.03, "r²SCAN+rVV10": -2.17, "optB88-vdW": -2.36, "BEEF-vdW": -1.54}, {"member": "R–SH → RS* + ½ H₂", "note": "This layer is overcrowded: in rev-vdW-DF2 that of 3.57 per nm², at -1.19 eV a molecule, is lower even per area.", "rev-vdW-DF2": -0.96, "r²SCAN+rVV10": -0.94, "optB88-vdW": -1.01, "BEEF-vdW": -0.58}], "agreement": {"margin": 0.1, "all methods": {"on_each_member's_sign": {"agree": 4, "disagree": 0}, "on_each_pair's_order": {"agree": 6, "disagree": 0}}, "r²SCAN+rVV10 against rev-vdW-DF2": {"on_each_member's_sign": {"agree": 4, "disagree": 0}, "on_each_pair's_order": {"agree": 6, "disagree": 0}, "mean_difference": -0.06, "mean_absolute_difference_as_percent_of_the_mean_size": 5.2, "mean_absolute_difference_in_changes_between_members_as_percent_of_their_mean_size": 15.1}, "optB88-vdW against rev-vdW-DF2": {"on_each_member's_sign": {"agree": 4, "disagree": 0}, "on_each_pair's_order": {"agree": 6, "disagree": 0}, "mean_difference": -0.21, "mean_absolute_difference_as_percent_of_the_mean_size": 15.6, "mean_absolute_difference_in_changes_between_members_as_percent_of_their_mean_size": 27.9}, "BEEF-vdW against rev-vdW-DF2": {"on_each_member's_sign": {"agree": 4, "disagree": 0}, "on_each_pair's_order": {"agree": 6, "disagree": 0}, "mean_difference": 0.37, "mean_absolute_difference_as_percent_of_the_mean_size": 27.4, "mean_absolute_difference_in_changes_between_members_as_percent_of_their_mean_size": 22.1}}}, {"quantity": "the change of work function, in eV", "methods_and_checks": ["Plane-wave PAW DFT in VASP 6.6.1, at 0 K with no vibrations. rev-vdW-DF2 relaxed the structures, and r²SCAN+rVV10, optB88-vdW and BEEF-vdW are single points on those. This slab is thin: with four more planes, two layers' changes of work function moved by 0.10 and 0.06 eV (5 and 19%), and the energy moved by at most 0.05 eV (4%). These calculations missed our marks against measured monolayers, as their changes of work function are off by 69 to 87%, mostly too negative, and their energies are unchecked. A second, harder search of 55 random layers found a packing over 0.1 eV lower for 3 of them, by up to 0.3 eV (16%). It moved their changes of work function, which depend strongly on the packing, by about 0.14 eV (12%) on average, and by up to 1.6 eV."], "members": [{"member": "R–COOH → RCOO* + ½ H₂", "rev-vdW-DF2": -0.49, "r²SCAN+rVV10": -0.47, "optB88-vdW": -0.46, "BEEF-vdW": -0.34}, {"member": "R–NH₂ → RNH₂*", "rev-vdW-DF2": -2.24, "r²SCAN+rVV10": -2.27, "optB88-vdW": -2.21, "BEEF-vdW": -2.2}, {"member": "R–PO(OH)₂ → RPO₃H* + ½ H₂", "rev-vdW-DF2": -0.22, "r²SCAN+rVV10": -0.17, "optB88-vdW": -0.2, "BEEF-vdW": -0.07}, {"member": "R–SH → RS* + ½ H₂", "note": "This layer is overcrowded: in rev-vdW-DF2 that of 3.57 per nm², at -1.19 eV a molecule, is lower even per area.", "rev-vdW-DF2": -2.02, "r²SCAN+rVV10": -2.1, "optB88-vdW": -1.99, "BEEF-vdW": -1.88}], "agreement": {"margin": 0.3, "all methods": {"on_each_member's_sign": {"agree": 3, "disagree": 0, "too_close_to_tell": 1}, "on_each_pair's_order": {"agree": 4, "disagree": 0, "too_close_to_tell": 2}}, "r²SCAN+rVV10 against rev-vdW-DF2": {"on_each_member's_sign": {"agree": 3, "disagree": 0, "too_close_to_tell": 1}, "on_each_pair's_order": {"agree": 4, "disagree": 0, "too_close_to_tell": 2}, "mean_difference": -0.01, "mean_absolute_difference_as_percent_of_the_mean_size": 3.6, "mean_absolute_difference_in_changes_between_members_as_percent_of_their_mean_size": 5.8}, "optB88-vdW against rev-vdW-DF2": {"on_each_member's_sign": {"agree": 3, "disagree": 0, "too_close_to_tell": 1}, "on_each_pair's_order": {"agree": 4, "disagree": 0, "too_close_to_tell": 2}, "mean_difference": 0.0275, "mean_absolute_difference_as_percent_of_the_mean_size": 2.2, "mean_absolute_difference_in_changes_between_members_as_percent_of_their_mean_size": 0.4}, "BEEF-vdW against rev-vdW-DF2": {"on_each_member's_sign": {"agree": 3, "disagree": 0, "too_close_to_tell": 1}, "on_each_pair's_order": {"agree": 4, "disagree": 0, "too_close_to_tell": 2}, "mean_difference": 0.12, "mean_absolute_difference_as_percent_of_the_mean_size": 9.7, "mean_absolute_difference_in_changes_between_members_as_percent_of_their_mean_size": 4.5}}}]}